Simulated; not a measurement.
{"formula": "K2CaP4O12", "space_group": "I-4", "property": "effective masses", "method": {"name": "r²SCAN without spin–orbit coupling or phonons, as the bare bands' conductivity masses, averaged over each edge's carriers at 300 K", "program": "The DFT code and BoltzTraP2 26.3.1", "known_error": "We have no test on bands as narrow as its holes', whose masses depend strongly on the functional, and whose real carriers often hop as small polarons, while in our tests the electrons' masses of 12 semiconductors were 8% off HSE06's."}, "notes": ["A carrier's mass is the harmonic mean over directions.", "The distance to the next band is the least at one k-point, among the states within 0.1 eV of the edge.", "A density-of-states mass gives the effective density of states at 300 K, and can lie under the conductivity mass where a band isn't parabolic.", "Coordinates of k are in the reciprocal axes of the conventional cell.", "The remaining notes are on the crystal's structure and ground state.", "The gap in r²SCAN is typically 20 to 30% too narrow, by our tests."], "structure": {"cell": {"a": 7.352, "c": 9.881}, "sites": [["K", "4e", 0, 0, 0.1726], ["Ca", "2c", 0, 0.5, 0.25], ["P", "8g", 0.1627, 0.2168, 0.5347], ["O", "8g", 0.0513, 0.8056, 0.5701], ["O", "8g", 0.1112, 0.6943, 0.0398], ["O", "8g", 0.1793, 0.7423, 0.3349]], "relaxed_in": "r²SCAN", "starting_structure": "a guess, made by putting other elements into another crystal's structure, and relaxing or resizing it with learned potentials"}, "values": {"electron_mass_mₑ": 0.55, "electron_masses_by_direction_mₑ": {"in the ab plane": 0.53, "along c": 0.57}, "electron_density_of_states_mass_mₑ": 0.54, "effective_density_of_conduction_states_at_300_K_per_cm3": 1e+19, "conduction_bottom_at": "Γ", "distance_to_the_next_conduction_band_eV": 1.56, "hole_mass_mₑ": 15, "hole_masses_by_direction_mₑ": {"in the ab plane": 20, "along c": 10}, "hole_density_of_states_mass_mₑ": 13, "effective_density_of_valence_states_at_300_K_per_cm3": 1.2e+21, "valence_top_at": "zone-boundary point k = (0.5, 0.5, 0.5)", "distance_to_the_next_valence_band_eV": 0.01}, "ground_state": {"method": "r²SCAN", "program": "dft", "energy_above_hull_meV_per_atom": 0, "magnetic_order": "none"}, "run_times": {"this_property": ["r²SCAN single point with band energies (19 atoms, 45 k-points, bands at 32 k-points): 22 s on 4 vCPUs (AMD EPYC).", "r²SCAN single point with band energies, 4 runs (19 atoms, 45 k-points): from 14 s (bands at 75 k-points) to 44 s (bands at 320 k-points) on 16 vCPUs (AMD EPYC), summing to 1.9 min.", "BoltzTraP2, band interpolation and Boltzmann transport (19 atoms, 9 bands, 241 irreducible k-points): 6 s on 4 vCPUs (Intel Xeon).", "Together these used 32 vCPU-minutes."]}}